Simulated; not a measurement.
{"series": "Ordered monolayers: R = butyl; bare Re(0001); 5.08 molecules per nm²", "what_changes": "the head", "about": "These values are gathered from the members' own records, and the series may have further members that aren't given here. A pair of members is compared in the methods that have both. The methods disagree on it if two put it in opposite orders, each by more than any stated margin, and it's otherwise too close to tell if one is within that margin. Signs are counted likewise. A percentage is null where the mean size is within the margin. Agreement between methods doesn't show that they're right.", "quantities": [{"quantity": "the energy of the equation, per molecule, in eV", "methods_and_checks": ["Plane-wave PAW DFT in VASP 6.6.1, at 0 K with no vibrations. rev-vdW-DF2 relaxed the structures, and r²SCAN+rVV10, optB88-vdW and BEEF-vdW are single points on those. These calculations missed our marks against measured monolayers, as their changes of work function are off by 69 to 87%, mostly too negative, and their energies are unchecked. A second, harder search of 55 random layers found a packing over 0.1 eV lower for 3 of them, by up to 0.3 eV (16%). It moved their changes of work function, which depend strongly on the packing, by about 0.14 eV (12%) on average, and by up to 1.6 eV."], "members": [{"member": "R–COOH → RCOO* + ½ H₂", "rev-vdW-DF2": -1.74, "r²SCAN+rVV10": -1.88, "optB88-vdW": -1.95, "BEEF-vdW": -1.39}, {"member": "R–NH₂ → RNH₂*", "rev-vdW-DF2": -1.2, "r²SCAN+rVV10": -1.27, "optB88-vdW": -1.3, "BEEF-vdW": -0.78}, {"member": "R–PO(OH)₂ → RPO₃H* + ½ H₂", "rev-vdW-DF2": -2.59, "r²SCAN+rVV10": -2.86, "optB88-vdW": -2.77, "BEEF-vdW": -1.85}, {"member": "R–SH → RS* + ½ H₂", "rev-vdW-DF2": -2.23, "r²SCAN+rVV10": -2.34, "optB88-vdW": -2.26, "BEEF-vdW": -1.84}], "agreement": {"margin": 0.1, "all methods": {"on_each_member's_sign": {"agree": 4, "disagree": 0}, "on_each_pair's_order": {"agree": 5, "disagree": 0, "too_close_to_tell": 1}}, "r²SCAN+rVV10 against rev-vdW-DF2": {"on_each_member's_sign": {"agree": 4, "disagree": 0}, "on_each_pair's_order": {"agree": 6, "disagree": 0}, "mean_difference": -0.147, "mean_absolute_difference_as_percent_of_the_mean_size": 7.6, "mean_absolute_difference_in_changes_between_members_as_percent_of_their_mean_size": 13.5}, "optB88-vdW against rev-vdW-DF2": {"on_each_member's_sign": {"agree": 4, "disagree": 0}, "on_each_pair's_order": {"agree": 6, "disagree": 0}, "mean_difference": -0.13, "mean_absolute_difference_as_percent_of_the_mean_size": 6.7, "mean_absolute_difference_in_changes_between_members_as_percent_of_their_mean_size": 13.3}, "BEEF-vdW against rev-vdW-DF2": {"on_each_member's_sign": {"agree": 4, "disagree": 0}, "on_each_pair's_order": {"agree": 5, "disagree": 0, "too_close_to_tell": 1}, "mean_difference": 0.475, "mean_absolute_difference_as_percent_of_the_mean_size": 24.5, "mean_absolute_difference_in_changes_between_members_as_percent_of_their_mean_size": 25.8}}}, {"quantity": "the change of work function, in eV", "methods_and_checks": ["Plane-wave PAW DFT in VASP 6.6.1, at 0 K with no vibrations. rev-vdW-DF2 relaxed the structures, and r²SCAN+rVV10, optB88-vdW and BEEF-vdW are single points on those. These calculations missed our marks against measured monolayers, as their changes of work function are off by 69 to 87%, mostly too negative, and their energies are unchecked. A second, harder search of 55 random layers found a packing over 0.1 eV lower for 3 of them, by up to 0.3 eV (16%). It moved their changes of work function, which depend strongly on the packing, by about 0.14 eV (12%) on average, and by up to 1.6 eV."], "members": [{"member": "R–COOH → RCOO* + ½ H₂", "rev-vdW-DF2": -1.88, "r²SCAN+rVV10": -1.95, "optB88-vdW": -1.81, "BEEF-vdW": -1.71}, {"member": "R–NH₂ → RNH₂*", "rev-vdW-DF2": -3.05, "r²SCAN+rVV10": -3.2, "optB88-vdW": -3.05, "BEEF-vdW": -3.01}, {"member": "R–PO(OH)₂ → RPO₃H* + ½ H₂", "rev-vdW-DF2": -2.78, "r²SCAN+rVV10": -2.79, "optB88-vdW": -2.72, "BEEF-vdW": -2.59}, {"member": "R–SH → RS* + ½ H₂", "rev-vdW-DF2": -1.6, "r²SCAN+rVV10": -1.64, "optB88-vdW": -1.53, "BEEF-vdW": -1.44}], "agreement": {"margin": 0.3, "all methods": {"on_each_member's_sign": {"agree": 4, "disagree": 0}, "on_each_pair's_order": {"agree": 4, "disagree": 0, "too_close_to_tell": 2}}, "r²SCAN+rVV10 against rev-vdW-DF2": {"on_each_member's_sign": {"agree": 4, "disagree": 0}, "on_each_pair's_order": {"agree": 4, "disagree": 0, "too_close_to_tell": 2}, "mean_difference": -0.0675, "mean_absolute_difference_as_percent_of_the_mean_size": 2.9, "mean_absolute_difference_in_changes_between_members_as_percent_of_their_mean_size": 8.6}, "optB88-vdW against rev-vdW-DF2": {"on_each_member's_sign": {"agree": 4, "disagree": 0}, "on_each_pair's_order": {"agree": 4, "disagree": 0, "too_close_to_tell": 2}, "mean_difference": 0.05, "mean_absolute_difference_as_percent_of_the_mean_size": 2.1, "mean_absolute_difference_in_changes_between_members_as_percent_of_their_mean_size": 4.2}, "BEEF-vdW against rev-vdW-DF2": {"on_each_member's_sign": {"agree": 4, "disagree": 0}, "on_each_pair's_order": {"agree": 4, "disagree": 0, "too_close_to_tell": 2}, "mean_difference": 0.14, "mean_absolute_difference_as_percent_of_the_mean_size": 6.0, "mean_absolute_difference_in_changes_between_members_as_percent_of_their_mean_size": 8.8}}}]}